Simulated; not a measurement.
{"material": "Cmcm Ta₃N₅(110) on P6/mmm Li₃N(10-10)", "family": "junctions of semiconductors and insulators", "design": {"substrate": "Li3N", "film": "Ta3N5", "fit": 1}, "method": "One abrupt interface between two stoichiometric slabs in vacuum, at 0 K, with the film strained to the substrate. Indices are on the axes of each space group's standard setting. Each crystal was relaxed beforehand in r²SCAN+rVV10 in VASP. The learned potential PET-MAD ranked its faces and endings, and with D3 chose the arrangement, and but for magnetic metals and some other magnets set the film's thinning and inner displacements and each slab's far face, which DFT holds as they are. r²SCAN+rVV10 in our DFT code (PAW, 480 eV, dipole correction) relaxed up to 6 Å on each side of the interface, and the same atoms of each slab alone, for up to three pairs of endings. The values are those of the pair with the highest work of separation less the cost of its two cuts, which is the potential's less what the bare slabs gain in DFT. Band edges are those of the unstrained bulk crystals in HSE06, plus any spin–orbit shift from r²SCAN in VASP, lined up by the atoms' potentials in each slab's middle, and followed to the interface along any field there.", "check_against_measurements": {"summary": "The valence offsets were compared with published measurements on 103 pairs, whatever face was measured, and the conduction offsets on 40, many of them derived from measured gaps. They were 0.91 and 0.93 eV off (root mean square). Half of the valence offsets were within 0.38 eV, but 19 missed by over 1 eV, and the worst by 3.9 eV. Sorted afterwards, those with a face that is said to be made neutral by a partly filled plane, or with a warning of a field, did no better than predicting no change, and those with a gap of over 6 eV were about 1.2 eV off. The work and the dipole are unchecked. About a fifth of the library was added after this comparison: most of its magnets, ordered alloys and semimetals, every crystal of over 24 atoms, and those with Pr, Nd or a noble gas.", "properties": {"valence offset": {"bar": "missed, with a mean error in a change of 0.92 eV, against a bar of 0.35 and 1.76 for predicting no change", "least_change_taken_as_resolved": "0.95 eV"}, "conduction offset": {"bar": "missed, with a mean error in a change of 0.70 eV, against a bar of 0.35 and 1.42 for predicting no change", "least_change_taken_as_resolved": "0.95 eV"}}}, "known_limit": "Our DFT code often warns that a k-mesh, which is shifted off Γ, lacks the crystal's symmetry. For 107 bulk crystals with that warning, the HSE06 gaps were within 0.1 eV of VASP's. Its effect on the slabs is untested.", "warnings": ["Nothing tests how far the two crystals would react in time, or whether this interface could be grown. Other faces, endings or oxygen contents can give very different values."], "caution": "Some of these results are doubtful; see the notes after them.", "substrate": {"formula": "Li3N", "space_group": "P6/mmm", "lattice_lengths_A": [3.611, 3.611, 3.853], "face": "(10-10)", "cells_in_the_ending": 1, "outer_planes_before_relaxing": "Li, LiN at 1.0 Å, Li at 2.1 Å", "on_the_relaxed_bare_face": "each element's outermost atom lies at a depth of 0.0 Å for Li and 1.0 Å for N", "hse06_gap_eV": 2.01, "r2scan_rvv10_gap_without_spin_orbit_coupling_eV": 1.44, "spin_orbit_coupling_included": false, "bare_ionisation_energy_eV": 3.34, "bare_electron_affinity_eV": 1.33}, "film": {"formula": "Ta3N5", "space_group": "Cmcm", "lattice_lengths_A": [3.874, 10.24, 10.272], "face": "(110)", "cells_in_the_ending": 1, "outer_planes_before_relaxing": "N₃, Ta₃ at 0.6 Å, N₂ at 0.9 Å, N₂ at 1.3 Å", "on_the_relaxed_bare_face": "each element's outermost atom lies at a depth of 0.0 Å for N and 0.5 Å for Ta", "note": "The lattice lengths are the unstrained crystal's, and the bare levels the strained film's.", "hse06_gap_eV": 2.24, "r2scan_rvv10_gap_without_spin_orbit_coupling_eV": 1.58, "spin_orbit_coupling_included": true, "bare_ionisation_energy_eV": 6.08, "bare_electron_affinity_eV": 3.84}, "fit": "1 cell of Ta₃N₅(110) on 4 of Li₃N(10-10), with [1-10] along [1-21-3], in 55.6 Å² and 240 atoms; the film is strained by +4.1% and −5.0% in the plane and +1.1% along its normal", "values": {"valence_offset_eV": -0.63, "conduction_offset_eV": -0.4, "work_of_separation_J_per_m2": 2.22, "shortest_distance_across_A": 1.91, "interface_dipole_eV": 2.1, "alignment": "staggered (type II), with the lower conduction edge in Ta₃N₅ and the higher valence edge in Li₃N"}, "standard_errors": {}, "definitions": {"valence_offset_eV": "The film's valence edge less the substrate's.", "conduction_offset_eV": "The film's conduction edge less the substrate's.", "work_of_separation_J_per_m2": "The energy to part the interface into two relaxed slabs, with the film still strained.", "shortest_distance_across_A": "The shortest distance between an atom of the substrate and one of the film.", "interface_dipole_eV": "How far joining raises the film's levels against the substrate's, from where a common vacuum level puts them."}, "search": ["the learned potential PET-MAD, with D3's dispersion, relaxed 32 placings, and has a work of separation of 2.37 J/m² for this one", "Li₃N ends, before relaxing and in one cell of its face, in Li, LiN at 1.0 Å, Li at 2.1 Å", "Ta₃N₅ ends, before relaxing and in one cell of its face, in N₃, Ta₃ at 0.6 Å, N₂ at 0.9 Å, N₂ at 1.3 Å"], "other_endings": [], "bonding": "shortest distance across 1.91 Å (N–Li, the film's atom first); contacts within 1.17 times their covalent radii and 0.7 Å of both atoms' shortest: N–Li 21.6 per nm² at 1.91–2.28 Å, Ta–N 3.6 per nm² at 1.92–1.96 Å, Ta–Li 3.6 per nm² at 2.62–2.67 Å", "structure": {"cell_A": [[3.611, 3.853, 0.0], [-7.221, 7.706, 0.0], [0.0, 0.0, 64.0]], "symbols": "Li Li N Li Li Li N Li Li Li N Li Li Li N Li Li Li N Li Li Li N Li Li Li N Li Li Li N Li Li Li N Li Li Li N Li Li Li N Li Li Li N Li Li Li N Li Li Li N Li Li Li N Li Li Li N Li Li Li N Li Li Li N Li Li Li N Li Li Li N Li Li Li N Li Li Li N Li Li Li N Li Li Li N Li Li Li N Li Li Li N Li Li Li N Li Li Li N Li Li Li N Li Li Li N Li Li Li N Li Li Li N Li N N N Ta Ta Ta N N N N Ta Ta Ta N N N N N N Ta Ta Ta N N N N Ta Ta Ta N N N N N N Ta Ta Ta N N N N Ta Ta Ta N N N N N N Ta Ta Ta N N N N Ta Ta Ta N N N N N N Ta Ta Ta N N N N Ta Ta Ta N N N N N N Ta Ta Ta N N N N Ta Ta Ta N N N N N N Ta Ta Ta N N N N Ta Ta Ta N N N", "substrate_atoms": 128, "positions_from_the_learned_potential_A": [[-3.61, 5.78, 7.42], [-1.8, 3.85, 8.42], [-1.81, 5.78, 8.47], [-0.0, 5.78, 9.51], [-1.81, 5.78, 10.53], [-3.61, 3.85, 11.57], [-3.61, 5.78, 11.57], [-1.81, 5.78, 12.6], [-3.61, 5.78, 13.64], [-1.81, 3.85, 14.68], [-1.81, 5.78, 14.68], [-0.0, 5.78, 15.73], [-1.81, 5.78, 16.77], [-3.61, 3.85, 17.81], [-3.61, 5.78, 17.81], [-1.81, 5.78, 18.85], [-3.61, 5.78, 19.89], [-1.81, 3.85, 20.94], [-1.81, 5.78, 20.94], [-0.0, 5.78, 21.98], [-1.81, 5.78, 23.02], [-3.61, 3.85, 24.06], [-3.61, 5.78, 24.06], [-1.81, 5.78, 25.11], [-3.61, 5.78, 26.15], [-1.76, 3.85, 27.13], [-1.78, 5.76, 27.19], [0.11, 5.89, 28.34], [-1.85, 5.65, 29.48], [-0.49, 8.0, 30.74], [-3.66, 5.88, 30.07], [-2.64, 6.23, 31.72], [-3.61, 9.63, 7.42], [-1.8, 7.71, 8.42], [-1.81, 9.63, 8.47], [-3.61, 5.78, 9.51], [-1.81, 9.63, 10.53], [-3.61, 7.71, 11.57], [-3.61, 9.63, 11.57], [-1.81, 9.63, 12.6], [-3.61, 9.63, 13.64], [-1.81, 7.71, 14.68], [-5.42, 5.78, 14.68], [-3.61, 5.78, 15.73], [-5.42, 5.78, 16.77], [-3.61, 7.71, 17.81], [-3.61, 9.63, 17.81], [-1.81, 9.63, 18.85], [-3.61, 9.63, 19.89], [-1.81, 7.71, 20.94], [-5.42, 5.78, 20.94], [-3.61, 5.78, 21.98], [-5.42, 5.78, 23.02], [-3.61, 7.71, 24.06], [-3.61, 9.63, 24.06], [-1.81, 9.63, 25.11], [-3.61, 9.63, 26.15], [-1.83, 7.68, 27.18], [-1.86, 9.62, 27.21], [-3.58, 5.63, 28.19], [-1.78, 9.59, 29.32], [-3.47, 7.65, 29.77], [-3.33, 9.25, 30.72], [-4.88, 6.5, 31.47], [0.0, 1.92, 7.42], [-5.41, 7.71, 8.42], [-5.42, 9.63, 8.47], [-3.61, 9.63, 9.51], [1.8, 1.93, 10.53], [0.0, 0.0, 11.57], [-0.0, 1.93, 11.57], [1.81, 1.93, 12.6], [0.0, 1.93, 13.64], [-5.42, 7.71, 14.68], [-5.42, 9.63, 14.68], [-3.61, 9.63, 15.73], [-5.42, 9.63, 16.77], [-7.22, 7.71, 17.81], [0.0, 1.93, 17.81], [1.81, 1.93, 18.85], [0.0, 1.93, 19.89], [-5.42, 7.71, 20.94], [-5.42, 9.63, 20.94], [-3.61, 9.63, 21.98], [-5.42, 9.63, 23.02], [-7.22, 7.71, 24.06], [0.0, 1.93, 24.06], [1.81, 1.93, 25.11], [0.0, 1.93, 26.15], [-5.4, 7.72, 27.18], [-5.3, 9.67, 27.06], [-3.66, 9.73, 28.19], [-5.34, 9.23, 31.04], [-7.18, 7.66, 30.46], [0.11, 2.03, 30.19], [0.17, 2.1, 32.15], [0.0, 5.78, 7.42], [1.81, 3.85, 8.42], [1.8, 5.78, 8.47], [-0.0, 1.92, 9.51], [1.8, 5.78, 10.53], [0.0, 3.85, 11.57], [-0.0, 5.78, 11.57], [1.81, 5.78, 12.6], [0.0, 5.78, 13.64], [1.81, 3.85, 14.68], [-1.81, 1.93, 14.68], [-0.0, 1.93, 15.73], [-1.81, 1.93, 16.77], [0.0, 3.85, 17.81], [0.0, 5.78, 17.81], [1.81, 5.78, 18.85], [0.0, 5.78, 19.89], [1.81, 3.85, 20.94], [-1.81, 1.93, 20.94], [-0.0, 1.93, 21.98], [-1.81, 1.93, 23.02], [0.0, 3.85, 24.06], [0.0, 5.78, 24.06], [1.81, 5.78, 25.11], [0.0, 5.78, 26.15], [1.74, 3.88, 26.99], [1.71, 5.79, 27.04], [1.3, 2.17, 28.79], [-0.82, 1.85, 28.53], [0.04, 3.95, 30.72], [-0.31, 5.96, 30.74], [-1.84, 2.24, 30.71], [-1.21, 5.23, 56.52], [-3.83, 7.89, 56.58], [1.52, 3.14, 56.28], [-1.98, 7.16, 56.04], [-3.9, 9.85, 55.89], [0.69, 4.95, 55.89], [-0.04, 7.43, 55.85], [-1.87, 9.24, 55.64], [-1.36, 2.23, 55.36], [-6.67, 7.84, 55.34], [-4.86, 7.03, 55.02], [-2.1, 4.13, 55.05], [0.5, 2.06, 54.76], [-2.73, 6.32, 54.52], [0.12, 4.25, 54.25], [-4.61, 9.28, 54.28], [-2.35, 4.13, 52.94], [-4.85, 6.85, 52.93], [0.48, 2.06, 52.68], [-2.88, 6.24, 52.5], [-4.71, 9.02, 52.28], [-0.26, 4.26, 52.28], [-0.98, 6.16, 51.9], [-2.83, 8.24, 51.92], [1.35, 5.07, 51.62], [-4.0, 10.69, 51.6], [-2.12, 9.9, 51.27], [0.62, 7.0, 51.27], [-0.36, 1.14, 51.06], [-3.72, 5.27, 50.93], [-0.88, 3.25, 50.66], [-5.59, 8.25, 50.68], [0.37, 7.02, 49.26], [-2.15, 9.72, 49.25], [-0.41, 1.14, 49.0], [-3.77, 5.28, 48.87], [-5.62, 8.07, 48.66], [-1.14, 3.27, 48.65], [-1.87, 5.2, 48.3], [-3.74, 7.29, 48.32], [0.45, 4.1, 47.96], [-4.9, 9.72, 47.94], [-3.03, 8.94, 47.6], [-0.29, 6.03, 47.61], [2.34, 4.03, 47.39], [-1.01, 8.16, 47.26], [-1.78, 2.28, 47.0], [-6.5, 7.29, 47.01], [-0.54, 6.05, 45.6], [-3.05, 8.76, 45.59], [2.3, 4.03, 45.34], [-1.06, 8.17, 45.21], [-6.52, 7.11, 45.0], [-2.04, 2.3, 44.99], [-2.77, 4.24, 44.64], [-4.64, 6.32, 44.66], [-0.46, 3.14, 44.3], [-5.81, 8.76, 44.28], [-3.93, 7.97, 43.94], [-1.19, 5.07, 43.94], [1.44, 3.06, 43.73], [-1.91, 7.19, 43.6], [0.92, 5.17, 43.33], [-3.79, 10.18, 43.35], [-1.44, 5.09, 41.93], [-3.96, 7.79, 41.92], [1.39, 3.07, 41.67], [-1.97, 7.2, 41.55], [-3.81, 10.0, 41.33], [0.67, 5.19, 41.33], [-0.06, 7.13, 40.98], [-1.94, 9.21, 40.99], [-1.36, 2.17, 40.63], [-6.71, 7.79, 40.61], [-4.84, 7.01, 40.28], [-2.09, 4.1, 40.28], [0.54, 2.1, 40.07], [-2.82, 6.23, 39.94], [0.02, 4.21, 39.67], [-4.69, 9.21, 39.69], [-2.34, 4.12, 38.27], [-4.86, 6.83, 38.26], [0.49, 2.1, 38.01], [-2.87, 6.24, 37.88], [-4.72, 9.03, 37.67], [-0.24, 4.23, 37.66], [-0.98, 6.16, 37.28], [-2.83, 8.24, 37.34], [1.34, 5.13, 37.05], [-3.97, 10.7, 37.1], [-2.07, 9.86, 36.59], [0.58, 7.04, 36.6], [-0.39, 1.03, 36.58], [-3.76, 5.27, 36.26], [-0.9, 3.31, 35.96], [-5.52, 8.23, 36.02], [0.29, 7.06, 34.58], [-2.25, 9.71, 34.54], [-0.48, 0.8, 34.65], [-3.94, 5.16, 34.08], [-5.66, 7.93, 34.04], [-1.31, 3.49, 34.02], [-1.96, 5.27, 33.48], [-3.94, 7.19, 33.18], [0.25, 3.98, 32.89], [-5.07, 9.65, 33.24], [-3.16, 8.96, 32.65], [-0.18, 6.0, 32.66], [2.29, 3.97, 33.15], [-1.24, 8.07, 32.6], [-1.75, 2.12, 32.62], [-6.78, 7.57, 32.33]], "relaxed_positions_A": [[-3.61, 5.78, 7.42], [-1.8, 3.85, 8.42], [-1.81, 5.78, 8.47], [-0.0, 5.78, 9.51], [-1.81, 5.78, 10.53], [-3.61, 3.85, 11.57], [-3.61, 5.78, 11.57], [-1.81, 5.78, 12.6], [-3.61, 5.78, 13.64], [-1.81, 3.85, 14.68], [-1.81, 5.78, 14.68], [0.0, 5.78, 15.73], [-1.81, 5.78, 16.77], [-3.61, 3.85, 17.81], [-3.61, 5.78, 17.81], [-1.81, 5.78, 18.85], [-3.61, 5.78, 19.89], [-1.81, 3.85, 20.94], [-1.81, 5.78, 20.94], [0.0, 5.78, 21.98], [-1.81, 5.78, 23.02], [-3.61, 3.85, 24.06], [-3.61, 5.78, 24.06], [-1.81, 5.78, 25.11], [-3.61, 5.78, 26.15], [-1.76, 3.85, 27.18], [-1.77, 5.76, 27.22], [0.1, 5.87, 28.31], [-1.85, 5.66, 29.52], [-0.53, 8.01, 30.81], [-3.66, 5.89, 30.13], [-2.64, 6.21, 31.78], [-3.61, 9.63, 7.42], [-1.8, 7.71, 8.42], [-1.81, 9.63, 8.47], [-3.61, 5.78, 9.51], [-1.81, 9.63, 10.53], [-3.61, 7.71, 11.57], [-3.61, 9.63, 11.57], [-1.81, 9.63, 12.6], [-3.61, 9.63, 13.64], [-1.81, 7.71, 14.68], [-5.42, 5.78, 14.68], [-3.61, 5.78, 15.73], [-5.42, 5.78, 16.77], [-3.61, 7.71, 17.81], [-3.61, 9.63, 17.81], [-1.81, 9.63, 18.85], [-3.61, 9.63, 19.89], [-1.81, 7.71, 20.94], [-5.42, 5.78, 20.94], [-3.61, 5.78, 21.98], [-5.42, 5.78, 23.02], [-3.61, 7.71, 24.06], [-3.61, 9.63, 24.06], [-1.81, 9.63, 25.11], [-3.61, 9.63, 26.15], [-1.81, 7.68, 27.22], [-1.86, 9.62, 27.23], [-3.58, 5.67, 28.21], [-1.77, 9.59, 29.35], [-3.45, 7.66, 29.84], [-3.3, 9.25, 30.8], [-4.88, 6.51, 31.53], [0.0, 1.92, 7.42], [-5.41, 7.71, 8.42], [-5.42, 9.63, 8.47], [-3.61, 9.63, 9.51], [1.8, 1.93, 10.53], [0.0, 0.0, 11.57], [-0.0, 1.93, 11.57], [1.81, 1.93, 12.6], [0.0, 1.93, 13.64], [-5.42, 7.71, 14.68], [-5.42, 9.63, 14.68], [-3.61, 9.63, 15.73], [-5.42, 9.63, 16.77], [-7.22, 7.71, 17.81], [0.0, 1.93, 17.81], [1.81, 1.93, 18.85], [0.0, 1.93, 19.89], [-5.42, 7.71, 20.94], [-5.42, 9.63, 20.94], [-3.61, 9.63, 21.98], [-5.42, 9.63, 23.02], [-7.22, 7.71, 24.06], [0.0, 1.93, 24.06], [1.81, 1.93, 25.11], [0.0, 1.93, 26.15], [-5.42, 7.72, 27.22], [-5.31, 9.67, 27.08], [-3.65, 9.7, 28.17], [-5.28, 9.31, 31.09], [-7.13, 7.7, 30.54], [0.13, 2.04, 30.24], [0.18, 2.11, 32.22], [0.0, 5.78, 7.42], [1.81, 3.85, 8.42], [1.8, 5.78, 8.47], [-0.0, 1.92, 9.51], [1.8, 5.78, 10.53], [0.0, 3.85, 11.57], [-0.0, 5.78, 11.57], [1.81, 5.78, 12.6], [0.0, 5.78, 13.64], [1.81, 3.85, 14.68], [-1.81, 1.93, 14.68], [0.0, 1.93, 15.73], [-1.81, 1.93, 16.77], [0.0, 3.85, 17.81], [0.0, 5.78, 17.81], [1.81, 5.78, 18.85], [0.0, 5.78, 19.89], [1.81, 3.85, 20.94], [-1.81, 1.93, 20.94], [0.0, 1.93, 21.98], [-1.81, 1.93, 23.02], [0.0, 3.85, 24.06], [0.0, 5.78, 24.06], [1.81, 5.78, 25.11], [0.0, 5.78, 26.15], [1.76, 3.88, 26.99], [1.72, 5.78, 27.07], [1.3, 2.22, 28.81], [-0.81, 1.84, 28.58], [0.02, 3.96, 30.79], [-0.33, 5.97, 30.83], [-1.85, 2.25, 30.77], [-1.24, 5.2, 56.6], [-3.86, 7.86, 56.67], [1.49, 3.12, 56.37], [-2.01, 7.13, 56.13], [-3.92, 9.82, 55.97], [0.67, 4.92, 55.97], [-0.07, 7.4, 55.93], [-1.9, 9.21, 55.73], [-1.39, 2.2, 55.44], [-6.7, 7.81, 55.43], [-4.89, 7.0, 55.11], [-2.13, 4.11, 55.14], [0.48, 2.03, 54.85], [-2.76, 6.29, 54.61], [0.09, 4.22, 54.34], [-4.64, 9.26, 54.37], [-2.37, 4.11, 53.02], [-4.88, 6.82, 53.01], [0.45, 2.03, 52.77], [-2.91, 6.21, 52.58], [-4.74, 9.0, 52.36], [-0.29, 4.23, 52.37], [-1.01, 6.13, 51.99], [-2.86, 8.21, 52.01], [1.32, 5.04, 51.71], [-4.03, 10.66, 51.69], [-2.15, 9.88, 51.35], [0.59, 6.97, 51.36], [-0.39, 1.11, 51.14], [-3.75, 5.24, 51.01], [-0.91, 3.22, 50.75], [-5.62, 8.23, 50.76], [0.34, 6.99, 49.35], [-2.18, 9.7, 49.34], [-0.44, 1.12, 49.08], [-3.8, 5.25, 48.96], [-5.65, 8.05, 48.74], [-1.17, 3.24, 48.74], [-1.9, 5.18, 48.39], [-3.77, 7.26, 48.4], [0.42, 4.08, 48.04], [-4.93, 9.69, 48.03], [-3.06, 8.91, 47.69], [-0.32, 6.01, 47.69], [2.32, 4.0, 47.48], [-1.04, 8.13, 47.35], [-1.81, 2.26, 47.08], [-6.52, 7.26, 47.1], [-0.56, 6.03, 45.68], [-3.08, 8.73, 45.67], [2.27, 4.01, 45.42], [-1.09, 8.14, 45.29], [-6.55, 7.08, 45.08], [-2.07, 2.28, 45.07], [-2.8, 4.21, 44.73], [-4.67, 6.3, 44.74], [-0.49, 3.11, 44.38], [-5.84, 8.73, 44.36], [-3.96, 7.95, 44.02], [-1.22, 5.04, 44.03], [1.41, 3.03, 43.82], [-1.94, 7.17, 43.69], [0.89, 5.15, 43.42], [-3.82, 10.15, 43.43], [-1.47, 5.06, 42.02], [-3.98, 7.77, 42.01], [1.36, 3.04, 41.76], [-1.99, 7.18, 41.63], [-3.84, 9.97, 41.42], [0.64, 5.17, 41.41], [-0.09, 7.1, 41.06], [-1.96, 9.18, 41.08], [-1.39, 2.15, 40.72], [-6.74, 7.76, 40.7], [-4.87, 6.98, 40.36], [-2.12, 4.08, 40.37], [0.51, 2.07, 40.15], [-2.85, 6.2, 40.02], [-0.01, 4.18, 39.76], [-4.72, 9.18, 39.77], [-2.37, 4.1, 38.36], [-4.89, 6.8, 38.35], [0.46, 2.08, 38.09], [-2.9, 6.21, 37.97], [-4.75, 9.01, 37.76], [-0.27, 4.2, 37.75], [-1.01, 6.14, 37.38], [-2.85, 8.22, 37.4], [1.3, 5.12, 37.11], [-4.01, 10.67, 37.15], [-2.11, 9.85, 36.66], [0.55, 7.03, 36.68], [-0.43, 1.0, 36.67], [-3.78, 5.26, 36.33], [-0.92, 3.31, 36.05], [-5.55, 8.21, 36.1], [0.29, 7.06, 34.65], [-2.26, 9.72, 34.61], [-0.49, 0.85, 34.73], [-3.94, 5.17, 34.17], [-5.65, 7.97, 34.1], [-1.32, 3.48, 34.1], [-1.97, 5.27, 33.55], [-3.94, 7.19, 33.26], [0.26, 3.97, 32.99], [-5.08, 9.67, 33.31], [-3.12, 8.95, 32.73], [-0.19, 5.99, 32.74], [2.3, 3.99, 33.23], [-1.24, 8.09, 32.69], [-1.75, 2.12, 32.68], [-6.77, 7.55, 32.42]], "largest_force_eV_per_A": 0.045}, "notes_on_the_results": {"warnings": ["The joined cell has rearranged, moving an atom of Li in Li₃N by 1.9 Å, and another search could end elsewhere."]}, "run_times": ["structure search with the learned potential PET-MAD and D3 (240 atoms): 968 s on 16 vCPUs (AMD EPYC).", "r²SCAN+rVV10 potentials and edges of a bulk crystal in our DFT code, 2 runs (4 to 16 atoms): 4 to 6 s each on 16 vCPUs (AMD EPYC).", "HSE06 band edges of a bulk crystal in our DFT code, 2 runs (4 to 16 atoms): 6 to 13 s each on 16 vCPUs (AMD EPYC).", "r²SCAN+rVV10 relaxation of a slab in our DFT code, 3 runs (112 to 240 atoms): 87 to 1,288 s each on 16 vCPUs (AMD EPYC, Intel Xeon).", "r²SCAN+rVV10 single point of a slab in our DFT code, 3 runs (112 to 240 atoms): 46 to 215 s each on 16 vCPUs (AMD EPYC, Intel Xeon)."]}